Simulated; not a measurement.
{"material": "Fm-3m TiN(100) on R-3m RbSmO₂(0001)", "family": "metals on semiconductors and insulators", "design": {"substrate": "RbSmO2", "film": "TiN", "fit": 1}, "method": "One abrupt interface between two stoichiometric slabs in vacuum, at 0 K, with the film strained to the substrate. Indices are on the axes of each space group's standard setting. Each crystal was relaxed beforehand in r²SCAN+rVV10 in VASP. The learned potential PET-MAD ranked its faces and endings, and with D3 chose the arrangement, and but for magnetic metals and some other magnets set the film's thinning and inner displacements and each slab's far face, which DFT holds as they are. r²SCAN+rVV10 in our DFT code (PAW, 480 eV, dipole correction) relaxed up to 6 Å on each side of the interface, and the same atoms of each slab alone, for up to three pairs of endings. The values are those of the pair with the highest work of separation less the cost of its two cuts, which is the potential's less what the bare slabs gain in DFT. Band edges are those of the unstrained bulk crystals in HSE06, plus any spin–orbit shift from r²SCAN in VASP, lined up by the atoms' potentials in each slab's middle, and followed to the interface along any field there.", "check_against_measurements": {"summary": "The barriers were compared with published measurements on 249 pairs, whatever face was measured and with a pair's two barriers related by its measured gap, and were 0.45 eV off for electrons and 0.53 for holes (root mean square), with the largest misses on wide gaps. Their differences between two substrates under one metal beat predicting none, though for electrons only narrowly without the gaps of over 5 eV, but those between two metals on one substrate didn't: they were 0.44 eV off against 0.38, though 70% of those measured at 0.2 eV or more had the right sign. The works were compared with those of 62 pairs, mostly from liquid drops on ceramics or glass and then raised by 28% (the median by which the solid metals' calculated surface energies exceed their liquids' measured surface tensions), and were 0.76 J/m² too high on average, most of all on nitrides, SiC and diamond, and their differences were worse than predicting none (1.04 against 0.54 J/m²). The dipole is unchecked. Where two metals' barriers were calculated to differ by 0.65 eV or more, the measured difference was typically a third of that, so a ranking of metals is the calculation's, and may not hold in real contacts. The 25 electron barriers that were calculated at 0.6 eV or less, with 1.5 eV or more for holes, were 0.5 eV too low on average. About a fifth of the library was added after this comparison: most of its magnets, ordered alloys and semimetals, every crystal of over 24 atoms, and those with Pr, Nd or a noble gas. Eleven electron barriers with those metals, seven of them Cr's, were then 0.77 eV off, or 0.43 without Cr on BN, which was 2.2 eV too low. Three more were stopped unfinished.", "properties": {"electron barrier": {"bar": "missed, with an error in a change of substrate of 0.63 eV, against a bar of 0.40 and 1.31 for predicting no change", "least_change_taken_as_resolved": "0.65 eV"}, "hole barrier": {"bar": "missed, with an error in a change of substrate of 0.80 eV, against a bar of 0.40 and 1.71 for predicting no change", "least_change_taken_as_resolved": "0.8 eV"}}, "failed": {"a barrier's change between two metals on one substrate": "an error of 0.44 eV, against a bar of 0.40 and 0.38 for predicting no change", "work of separation": "an error in a change of 1.04 J/m², against a bar of 0.45 and 0.54 for predicting no change"}}, "known_limit": "Against measurements of liquid metals on crystals with a gap, this method's works of separation did worse than predicting no change. They are those of ideal, clean faces, and can be many times the measured ones, above all on diamond, SiC and nitrides. Where our DFT code holds a lanthanide's 4f shell in the core, it uses pslibrary's PAW files with an added f projector. That projector was set by agreement with VASP, so a repeat in VASP isn't wholly independent.", "warnings": ["The 4f electrons of Sm are held in the core, as for a trivalent atom, by pslibrary's PAW files with an added f projector that was set by agreement with VASP.", "Nothing tests how far the two crystals would react in time, or whether this interface could be grown. Other faces, endings or oxygen contents can give very different values."], "caution": "Some of these results are doubtful; see the notes after them.", "substrate": {"formula": "RbSmO2", "space_group": "R-3m", "lattice_lengths_A": [3.572, 3.572, 19.51], "face": "(0001)", "cells_in_the_ending": 2, "outer_planes_before_relaxing": "Rb, O₂ at 2.1 Å", "on_the_relaxed_bare_face": "each element's outermost atom lies at a depth of 0.0 Å for Rb, 1.7 Å for O and 2.9 Å for Sm", "hse06_gap_eV": 4.88, "r2scan_rvv10_gap_without_spin_orbit_coupling_eV": 3.89, "spin_orbit_coupling_included": true, "bare_ionisation_energy_eV": 2.38, "bare_electron_affinity_eV": -2.51}, "film": {"formula": "TiN", "space_group": "Fm-3m", "lattice_lengths_A": [4.233, 4.233, 4.233], "face": "(100)", "cells_in_the_ending": 1, "outer_planes_before_relaxing": "TiN, TiN at 2.1 Å", "on_the_relaxed_bare_face": "each element's outermost atom lies at a depth of 0.0 Å for N and 0.2 Å for Ti", "note": "The lattice lengths are the unstrained crystal's, and the bare levels the strained film's.", "bare_work_function_eV": 2.87}, "fit": "10 cells of TiN(100) on 8 of RbSmO₂(0001), with [011] along [1-100], in 88.4 Å² and 216 atoms; the film is strained by +3.4% and −4.5% in the plane and +0.3% along its normal", "values": {"electron_barrier_eV": 4.16, "hole_barrier_eV": 0.73, "work_of_separation_J_per_m2": 0.25, "shortest_distance_across_A": 3.39, "interface_dipole_eV": 1.22}, "standard_errors": {}, "definitions": {"electron_barrier_eV": "The substrate's conduction edge less the Fermi level.", "hole_barrier_eV": "The Fermi level less the substrate's valence edge.", "work_of_separation_J_per_m2": "The energy to part the interface into two relaxed slabs, with the film still strained.", "shortest_distance_across_A": "The shortest distance between an atom of the substrate and one of the film.", "interface_dipole_eV": "How far joining raises the film's levels against the substrate's, from where a common vacuum level puts them."}, "search": ["the learned potential PET-MAD, with D3's dispersion, relaxed 32 placings, and has a work of separation of 0.37 J/m² for this one", "RbSmO₂(0001) is made neutral by a partly filled outer plane, and ends, before relaxing and in 2 cells of its face, in Rb, O₂ at 2.1 Å", "TiN ends, before relaxing and in one cell of its face, in TiN, TiN at 2.1 Å", "the potential has no spin, and was given Y in place of Sm"], "other_endings": [], "bonding": "shortest distance across 3.39 Å (Ti–Rb, the film's atom first); contacts within 1.17 times their covalent radii and 0.7 Å of both atoms' shortest: Ti–Rb 6.8 per nm² at 3.39–3.84 Å", "structure": {"cell_A": [[-5.358, -3.093, 0.0], [7.144, -12.374, 0.0], [0.0, 0.0, 46.08]], "symbols": "Rb O O Sm Sm O O Rb Rb O O Sm Sm O O Rb Rb O O Sm Sm O O Rb Rb O O Sm Sm O O Rb Rb O O Sm Sm O O Rb Rb O O Sm Sm O O Rb Rb O O Sm Sm O O Rb Rb O O Sm Sm O O Rb Rb O O Sm Sm O O Rb Rb O O Sm Sm O O Rb Rb O O Sm Sm O O Rb Rb O O Sm Sm O O Rb Ti N Ti N Ti N Ti N Ti N Ti N Ti N Ti N Ti N Ti N Ti N Ti N Ti N Ti N Ti N Ti N Ti N Ti N Ti N Ti N Ti N Ti N Ti N Ti N Ti N Ti N Ti N Ti N Ti N Ti N Ti N Ti N Ti N Ti N Ti N Ti N Ti N Ti N Ti N Ti N Ti N Ti N Ti N Ti N Ti N Ti N Ti N Ti N Ti N Ti N Ti N Ti N Ti N Ti N Ti N Ti N Ti N Ti N Ti N Ti N", "substrate_atoms": 96, "positions_from_the_learned_potential_A": [[1.66, -9.36, 6.68], [0.04, -10.29, 8.62], [3.5, -10.35, 8.49], [3.58, -8.24, 9.57], [1.77, -11.35, 9.7], [1.81, -9.27, 10.79], [5.32, -9.3, 10.74], [3.57, -10.31, 12.83], [0.0, -10.31, 12.83], [1.79, -11.34, 14.9], [3.57, -8.25, 14.9], [5.36, -9.28, 16.08], [1.79, -9.28, 16.08], [3.57, -10.31, 17.26], [-0.0, -10.31, 17.26], [3.57, -8.25, 19.33], [1.79, -11.34, 19.33], [1.76, -9.29, 21.3], [0.04, -12.35, 21.35], [-0.02, -10.32, 22.57], [3.58, -10.3, 22.43], [3.52, -8.27, 23.49], [1.85, -11.29, 23.61], [1.89, -9.21, 25.46], [-0.13, -6.27, 6.68], [-1.74, -7.19, 8.62], [1.71, -7.26, 8.49], [1.8, -5.15, 9.57], [-0.02, -8.26, 9.7], [0.02, -6.17, 10.79], [3.53, -6.21, 10.74], [1.79, -7.22, 12.83], [-1.79, -7.22, 12.83], [0.0, -8.25, 14.9], [1.79, -5.16, 14.9], [3.57, -6.19, 16.08], [0.0, -6.19, 16.08], [1.79, -7.22, 17.26], [-1.79, -7.22, 17.26], [1.79, -5.16, 19.33], [0.0, -8.25, 19.33], [-0.02, -6.2, 21.29], [-1.75, -9.26, 21.35], [-1.81, -7.23, 22.56], [1.8, -7.21, 22.43], [1.74, -5.18, 23.48], [0.06, -8.21, 23.6], [0.09, -6.11, 25.44], [-1.92, -3.17, 6.68], [-3.53, -4.1, 8.62], [-0.08, -4.17, 8.49], [0.01, -2.06, 9.57], [-1.81, -5.17, 9.7], [-1.76, -3.08, 10.79], [1.74, -3.12, 10.74], [0.0, -4.12, 12.83], [-3.57, -4.12, 12.83], [-1.79, -5.16, 14.9], [0.0, -2.06, 14.9], [1.79, -3.09, 16.08], [-1.79, -3.09, 16.08], [-0.0, -4.12, 17.26], [-3.57, -4.12, 17.26], [0.0, -2.06, 19.33], [-1.79, -5.16, 19.33], [-1.81, -3.11, 21.3], [-3.54, -6.16, 21.35], [-3.59, -4.13, 22.57], [0.01, -4.11, 22.43], [-0.05, -2.09, 23.49], [-1.72, -5.11, 23.6], [-1.69, -3.03, 25.46], [3.44, -12.45, 6.68], [1.83, -13.38, 8.62], [5.28, -13.45, 8.49], [5.37, -11.34, 9.57], [3.55, -14.45, 9.7], [3.59, -12.36, 10.79], [7.1, -12.4, 10.74], [5.36, -13.4, 12.83], [1.79, -13.4, 12.83], [3.57, -14.44, 14.9], [5.36, -11.34, 14.9], [7.14, -12.37, 16.08], [3.57, -12.37, 16.08], [5.36, -13.4, 17.26], [1.79, -13.4, 17.26], [5.36, -11.34, 19.33], [3.57, -14.44, 19.33], [3.54, -12.38, 21.3], [1.82, -15.44, 21.35], [1.76, -13.41, 22.56], [5.37, -13.39, 22.44], [5.31, -11.37, 23.49], [3.64, -14.39, 23.61], [3.66, -12.32, 25.46], [-0.28, -8.36, 39.21], [1.77, -8.82, 39.4], [1.77, -8.82, 37.21], [-0.28, -8.36, 37.23], [-0.29, -8.35, 35.12], [1.77, -8.82, 35.1], [1.77, -8.82, 32.98], [-0.28, -8.36, 33.01], [-0.29, -8.36, 30.89], [1.77, -8.82, 30.89], [1.77, -8.82, 28.92], [-0.28, -8.35, 28.69], [-1.71, -5.88, 39.21], [0.34, -6.34, 39.4], [0.34, -6.34, 37.21], [-1.71, -5.88, 37.23], [-1.71, -5.88, 35.12], [0.34, -6.34, 35.1], [0.34, -6.34, 32.98], [-1.71, -5.88, 33.01], [-1.72, -5.89, 30.89], [0.34, -6.35, 30.89], [0.34, -6.35, 28.92], [-1.71, -5.88, 28.69], [-3.14, -3.41, 39.21], [-1.09, -3.87, 39.4], [-1.09, -3.87, 37.21], [-3.14, -3.41, 37.23], [-3.14, -3.4, 35.12], [-1.09, -3.87, 35.1], [-1.09, -3.87, 32.97], [-3.14, -3.41, 33.01], [-3.15, -3.41, 30.89], [-1.09, -3.87, 30.89], [-1.09, -3.87, 28.92], [-3.13, -3.4, 28.68], [2.57, -13.31, 39.21], [4.63, -13.77, 39.4], [4.63, -13.77, 37.21], [2.57, -13.3, 37.23], [2.57, -13.3, 35.12], [4.63, -13.77, 35.1], [4.62, -13.77, 32.97], [2.57, -13.31, 33.01], [2.56, -13.31, 30.89], [4.62, -13.77, 30.89], [4.63, -13.77, 28.92], [2.58, -13.3, 28.68], [1.14, -10.83, 39.21], [3.2, -11.29, 39.4], [3.2, -11.29, 37.21], [1.14, -10.83, 37.23], [1.14, -10.83, 35.12], [3.2, -11.29, 35.1], [3.2, -11.3, 32.98], [1.14, -10.83, 33.01], [1.13, -10.84, 30.89], [3.2, -11.3, 30.89], [3.2, -11.3, 28.92], [1.15, -10.82, 28.69], [2.4, -6.81, 39.21], [-0.91, -10.36, 39.4], [-0.91, -10.37, 37.21], [2.4, -6.81, 37.23], [2.39, -6.81, 35.12], [-0.91, -10.36, 35.1], [-0.91, -10.37, 32.97], [2.4, -6.81, 33.01], [2.4, -6.81, 30.89], [-0.91, -10.37, 30.88], [-0.91, -10.37, 28.89], [2.39, -6.81, 28.7], [0.97, -4.33, 39.21], [-2.34, -7.89, 39.4], [-2.34, -7.89, 37.21], [0.97, -4.33, 37.23], [0.96, -4.33, 35.12], [-2.34, -7.89, 35.1], [-2.34, -7.89, 32.97], [0.97, -4.33, 33.01], [0.97, -4.33, 30.89], [-2.34, -7.89, 30.88], [-2.34, -7.9, 28.89], [0.96, -4.34, 28.69], [-0.46, -1.86, 39.21], [-3.76, -5.41, 39.4], [-3.77, -5.42, 37.21], [-0.46, -1.86, 37.23], [-0.46, -1.86, 35.12], [-3.77, -5.41, 35.1], [-3.77, -5.42, 32.97], [-0.46, -1.86, 33.01], [-0.46, -1.86, 30.89], [-3.77, -5.42, 30.87], [-3.77, -5.42, 28.88], [-0.47, -1.87, 28.68], [5.25, -11.76, 39.21], [1.95, -15.31, 39.4], [1.95, -15.32, 37.21], [5.25, -11.76, 37.23], [5.25, -11.76, 35.12], [1.95, -15.31, 35.1], [1.95, -15.32, 32.97], [5.25, -11.76, 33.01], [5.26, -11.76, 30.89], [1.95, -15.32, 30.87], [1.95, -15.32, 28.88], [5.24, -11.76, 28.68], [3.82, -9.28, 39.21], [0.52, -12.84, 39.4], [0.52, -12.84, 37.21], [3.82, -9.28, 37.23], [3.82, -9.28, 35.12], [0.52, -12.84, 35.1], [0.52, -12.84, 32.97], [3.82, -9.28, 33.01], [3.83, -9.28, 30.89], [0.52, -12.84, 30.87], [0.52, -12.84, 28.88], [3.82, -9.29, 28.69]], "relaxed_positions_A": [[1.66, -9.36, 6.68], [0.04, -10.29, 8.62], [3.5, -10.35, 8.49], [3.58, -8.24, 9.57], [1.77, -11.35, 9.7], [1.81, -9.27, 10.79], [5.32, -9.3, 10.74], [3.57, -10.31, 12.83], [0.0, -10.31, 12.83], [1.79, -11.34, 14.9], [3.57, -8.25, 14.9], [5.36, -9.28, 16.08], [1.79, -9.28, 16.08], [3.57, -10.31, 17.26], [0.0, -10.31, 17.26], [3.57, -8.25, 19.33], [1.79, -11.34, 19.33], [1.75, -9.3, 21.35], [0.05, -12.35, 21.43], [-0.02, -10.32, 22.66], [3.58, -10.3, 22.48], [3.51, -8.28, 23.65], [1.87, -11.29, 23.78], [1.92, -9.2, 25.54], [-0.13, -6.27, 6.68], [-1.74, -7.19, 8.62], [1.71, -7.26, 8.49], [1.8, -5.15, 9.57], [-0.02, -8.26, 9.7], [0.02, -6.17, 10.79], [3.53, -6.21, 10.74], [1.79, -7.22, 12.83], [-1.79, -7.22, 12.83], [0.0, -8.25, 14.9], [1.79, -5.16, 14.9], [3.57, -6.19, 16.08], [0.0, -6.19, 16.08], [1.79, -7.22, 17.26], [-1.79, -7.22, 17.26], [1.79, -5.16, 19.33], [0.0, -8.25, 19.33], [-0.04, -6.21, 21.35], [-1.74, -9.25, 21.43], [-1.8, -7.23, 22.66], [1.79, -7.21, 22.48], [1.72, -5.19, 23.65], [0.08, -8.2, 23.78], [0.13, -6.11, 25.54], [-1.92, -3.17, 6.68], [-3.53, -4.1, 8.62], [-0.08, -4.17, 8.49], [0.01, -2.06, 9.57], [-1.81, -5.17, 9.7], [-1.76, -3.08, 10.79], [1.74, -3.12, 10.74], [0.0, -4.12, 12.83], [-3.57, -4.12, 12.83], [-1.79, -5.16, 14.9], [0.0, -2.06, 14.9], [1.79, -3.09, 16.08], [-1.79, -3.09, 16.08], [0.0, -4.12, 17.26], [-3.57, -4.12, 17.26], [0.0, -2.06, 19.33], [-1.79, -5.16, 19.33], [-1.82, -3.11, 21.35], [-3.53, -6.16, 21.43], [-3.59, -4.13, 22.66], [0.01, -4.12, 22.48], [-0.06, -2.1, 23.64], [-1.7, -5.11, 23.78], [-1.66, -3.02, 25.54], [3.44, -12.45, 6.68], [1.83, -13.38, 8.62], [5.28, -13.45, 8.49], [5.37, -11.34, 9.57], [3.55, -14.45, 9.7], [3.59, -12.36, 10.79], [7.1, -12.4, 10.74], [5.36, -13.4, 12.83], [1.79, -13.4, 12.83], [3.57, -14.44, 14.9], [5.36, -11.34, 14.9], [7.14, -12.37, 16.08], [3.57, -12.37, 16.08], [5.36, -13.4, 17.26], [1.79, -13.4, 17.26], [5.36, -11.34, 19.33], [3.57, -14.44, 19.33], [3.53, -12.39, 21.35], [1.83, -15.44, 21.43], [1.77, -13.41, 22.66], [5.37, -13.4, 22.48], [5.3, -11.38, 23.64], [3.66, -14.38, 23.79], [3.7, -12.3, 25.54], [-0.29, -8.36, 39.21], [1.77, -8.82, 39.39], [1.77, -8.82, 37.21], [-0.29, -8.36, 37.23], [-0.29, -8.36, 35.12], [1.77, -8.82, 35.09], [1.77, -8.82, 32.96], [-0.29, -8.36, 33.02], [-0.29, -8.36, 30.91], [1.77, -8.82, 30.88], [1.77, -8.82, 28.91], [-0.28, -8.35, 28.71], [-1.72, -5.88, 39.21], [0.34, -6.34, 39.39], [0.34, -6.35, 37.21], [-1.72, -5.88, 37.23], [-1.72, -5.88, 35.12], [0.34, -6.35, 35.09], [0.34, -6.35, 32.96], [-1.72, -5.88, 33.02], [-1.72, -5.88, 30.91], [0.34, -6.35, 30.88], [0.34, -6.35, 28.92], [-1.71, -5.88, 28.71], [-3.14, -3.41, 39.21], [-1.09, -3.87, 39.39], [-1.09, -3.87, 37.21], [-3.14, -3.41, 37.23], [-3.15, -3.41, 35.12], [-1.09, -3.87, 35.09], [-1.09, -3.87, 32.96], [-3.15, -3.41, 33.02], [-3.15, -3.41, 30.91], [-1.09, -3.87, 30.88], [-1.09, -3.87, 28.91], [-3.14, -3.4, 28.71], [2.57, -13.31, 39.21], [4.63, -13.77, 39.39], [4.62, -13.77, 37.21], [2.57, -13.31, 37.23], [2.57, -13.31, 35.12], [4.63, -13.77, 35.09], [4.62, -13.77, 32.96], [2.57, -13.31, 33.02], [2.56, -13.31, 30.91], [4.62, -13.77, 30.88], [4.62, -13.77, 28.91], [2.57, -13.3, 28.71], [1.14, -10.83, 39.21], [3.2, -11.29, 39.39], [3.19, -11.3, 37.21], [1.14, -10.83, 37.23], [1.14, -10.83, 35.12], [3.2, -11.29, 35.09], [3.2, -11.29, 32.96], [1.14, -10.83, 33.02], [1.14, -10.83, 30.91], [3.19, -11.29, 30.88], [3.19, -11.29, 28.91], [1.14, -10.83, 28.71], [2.39, -6.81, 39.21], [-0.91, -10.37, 39.39], [-0.91, -10.37, 37.21], [2.39, -6.81, 37.23], [2.39, -6.81, 35.12], [-0.91, -10.37, 35.09], [-0.91, -10.37, 32.96], [2.39, -6.81, 33.02], [2.4, -6.81, 30.91], [-0.91, -10.37, 30.86], [-0.91, -10.37, 28.88], [2.39, -6.81, 28.71], [0.96, -4.34, 39.21], [-2.34, -7.89, 39.39], [-2.34, -7.89, 37.21], [0.96, -4.34, 37.23], [0.96, -4.33, 35.12], [-2.34, -7.89, 35.09], [-2.34, -7.89, 32.96], [0.96, -4.33, 33.02], [0.97, -4.33, 30.91], [-2.34, -7.89, 30.86], [-2.34, -7.89, 28.88], [0.96, -4.34, 28.71], [-0.46, -1.86, 39.21], [-3.77, -5.42, 39.39], [-3.77, -5.42, 37.21], [-0.46, -1.86, 37.23], [-0.47, -1.86, 35.12], [-3.77, -5.42, 35.09], [-3.77, -5.42, 32.96], [-0.47, -1.86, 33.02], [-0.46, -1.86, 30.91], [-3.77, -5.42, 30.86], [-3.77, -5.42, 28.88], [-0.47, -1.86, 28.71], [5.25, -11.76, 39.21], [1.95, -15.32, 39.39], [1.94, -15.32, 37.21], [5.25, -11.76, 37.23], [5.25, -11.76, 35.12], [1.95, -15.32, 35.09], [1.95, -15.32, 32.96], [5.25, -11.76, 33.02], [5.25, -11.76, 30.91], [1.94, -15.32, 30.86], [1.94, -15.32, 28.88], [5.24, -11.76, 28.71], [3.82, -9.29, 39.21], [0.52, -12.84, 39.39], [0.52, -12.84, 37.21], [3.82, -9.29, 37.23], [3.82, -9.28, 35.12], [0.52, -12.84, 35.09], [0.52, -12.84, 32.96], [3.82, -9.28, 33.02], [3.82, -9.28, 30.91], [0.52, -12.84, 30.86], [0.51, -12.84, 28.88], [3.82, -9.29, 28.71]], "largest_force_eV_per_A": 0.024}, "notes_on_the_results": {"warnings": ["Alone, the slab of RbSmO₂ has states deep in its gap, as a face that isn't fully reconstructed does. Its bare levels, the dipole and the work may therefore be far from a real surface's, and so may the line-up where the crystals hardly bond."]}, "run_times": ["structure search with the learned potential PET-MAD and D3 (216 atoms): 246 s on 16 vCPUs (AMD EPYC).", "r²SCAN+rVV10 potentials and edges of a bulk crystal in our DFT code (4 atoms): 6 s on 16 vCPUs (Intel Xeon).", "HSE06 band edges of a bulk crystal in our DFT code (4 atoms): 40 s on 16 vCPUs (AMD EPYC).", "r²SCAN+rVV10 relaxation of a slab in our DFT code, 3 runs (96 to 216 atoms): 156 to 1,819 s each on 16 vCPUs (AMD EPYC).", "r²SCAN+rVV10 single point of a slab in our DFT code (216 atoms): 421 s on 60 vCPUs (AMD EPYC).", "r²SCAN+rVV10 single point of a slab in our DFT code, 2 runs (96 to 120 atoms): 86 to 113 s each on 16 vCPUs (AMD EPYC)."]}